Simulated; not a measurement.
{"formula": "Cm6TeO12", "space_group": "R-3", "property": "orbital make-up of the electronic states", "method": {"name": "r²SCAN, with Löwdin's projections of the states", "program": "our DFT code", "known_error": "In our tests on 61 crystals, our DFT code and VASP agreed within 0.05 eV on a centre and 1 point on a share nine times in ten, but another choice of orbitals often changes a share by 10 to 60% of itself, and typically moves a centre by 0.1 eV, or by 0.3 for an early metal's d and 0.7 for a metal's p."}, "notes": ["Our DFT code projects the states on free atoms' orbitals, made orthogonal by Löwdin's method, and our own script averages over energy, so counts and shares are approximate.", "A shell's centre is the mean energy of the middle 80% of its filled states, over all its element's atoms, and its marks are the means around their 10% and 90% points. Its count includes its share of the bonds, so a formally empty shell has one too.", "What a shell has below the lowest energy that is counted, as in the 2s bands of N, O and F, is left out, so its count can be short.", "Energies are from the valence-band top, and states are counted down to −12 eV, or −17 for Te 5s. A shell may have gaps between its marks, so its centre is a mean and needn't be a level. Weight in a distant band can pull a mark far out, and the centre too.", "In reality the 5f states of Cm are much changed by spin–orbit coupling and by correlation, which are left out, so their figures are only a rough guide.", "The shares of the highest filled and the lowest empty state are means over any states that are degenerate with them. Those within 0.3 eV can differ, since a flatter band nearby can outweigh that state.", "The rest of the states lies in shells that aren't named, such as most elements' outer s, or in no orbital, as between the atoms. At the lowest empty state it is so large that the named shells are a poor description. Most metals' empty p shells aren't projected on, so their neighbours' counts and shares take in part of that weight.", "The d shell of Cm is wide enough to take in part of the neighbours' states, so its weight in the filled states can be too high.", "These states are calculated without spin–orbit coupling, which would split Te 5p.", "The remaining notes are on the crystal's structure and ground state.", "Nearly all the compounds of Cm from which the hull is built are copies of like elements' compounds, so a missing competing phase is likelier than usual.", "The gap in r²SCAN is typically 20 to 30% too narrow, by our tests.", "With spin–orbit coupling a gap in r²SCAN is usually too narrow, so it needn't be nearer the real one than the gap without.", "r²SCAN can choose the wrong magnetic order, or give one to a crystal that really has none."], "caution": "The crystal's structure or ground state is in some doubt; see the notes after the results.", "structure": {"cell": {"a": 10.102, "c": 9.637}, "sites": [["Cm", "18f", 0.0456, 0.2554, 0.6456], ["Te", "3a", 0, 0, 0], ["O", "18f", 0.0364, 0.225, 0.4029], ["O", "18f", 0.0404, 0.1801, 0.8909]], "relaxed_in": "r²SCAN", "starting_structure": "a guess, made by putting other elements into another crystal's structure, with its cell estimated from like compounds, by learned potentials and a fit to DFT's volumes"}, "values": {"filled_shells": {"Cm 6d": {"electrons_per_atom": 1.2, "centre_eV": -3.56, "lower_mark_eV": -5.0, "upper_mark_eV": -1.8}, "Cm 5f": {"electrons_per_atom": 7.1, "centre_eV": -1.24, "lower_mark_eV": -2.8, "upper_mark_eV": -0.6}, "Te 5s": {"electrons_per_atom": 0.8, "centre_eV": -10.45, "lower_mark_eV": -10.6, "upper_mark_eV": -9.5}, "Te 5p": {"electrons_per_atom": 1.3, "centre_eV": -6.44, "lower_mark_eV": -6.6, "upper_mark_eV": -5.8}, "O 2p": {"electrons_per_atom": 4.9, "centre_eV": -3.24, "lower_mark_eV": -5.2, "upper_mark_eV": -1.5}}, "shares_within_0.3_eV_of_the_valence_band_top_percent": {"Cm 5f": 60, "O 2p": 35, "Cm 6d": 3, "the rest": 2}, "shares_within_0.3_eV_of_the_conduction_band_bottom_percent": {"O 2p": 31, "Te 5s": 22, "Cm 6d": 8, "Cm 5f": 8, "the rest": 32}, "shares_of_the_highest_filled_state_percent": {"Cm 5f": 56, "O 2p": 39, "Cm 6d": 2, "the rest": 2}, "shares_of_the_lowest_empty_state_percent": {"O 2p": 26, "Te 5s": 19, "Cm 6d": 7, "Cm 5f": 6, "the rest": 42}}, "ground_state": {"method": "r²SCAN", "program": "our DFT code", "energy_above_hull_meV_per_atom": 0, "magnetic_order": "antiferromagnetic"}, "notes_on_the_results": {"notes": ["The remaining notes are on the crystal's structure and ground state.", "The ground state's band edges weren't searched for again with spin–orbit coupling, so its gap with that may be too wide."]}, "run_times": {"this_property": ["Our DFT code, r²SCAN single point with density of states (38 atoms, 36 k-points, 378-point k-mesh for the density of states, spin-polarised): 9.0 min on 16 vCPUs (Intel Xeon)."]}}